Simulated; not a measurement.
{"formula": "Ca4Pt3Au", "space_group": "Pmm2", "property": "orbital make-up of the electronic states", "method": {"name": "r²SCAN, with Löwdin's projections of the states", "program": "our DFT code", "known_error": "In our tests on 61 crystals, our DFT code and VASP agreed within 0.05 eV on a centre and 1 point on a share nine times in ten, but another choice of orbitals often changes a share by 10 to 60% of itself, and typically moves a centre by 0.1 eV, or by 0.3 for an early metal's d and 0.7 for a metal's p."}, "notes": ["Our DFT code projects the states on free atoms' orbitals, made orthogonal by Löwdin's method, and our own script averages over energy, so counts and shares are approximate.", "A shell's centre is the mean energy of the middle 80% of its filled states, over all its element's atoms, and its marks are the means around their 10% and 90% points. Its count includes its share of the bonds, so a formally empty shell has one too.", "Energies are from the Fermi level, and states are counted down to −12 eV. A shell may have gaps between its marks, so its centre is a mean and needn't be a level. Weight in a distant band can pull a mark far out, and the centre too.", "Densities of states are of both spins, and are converged to about 5%, except beside narrow peaks and in dips. Those at the Fermi level are averaged over about 0.1 eV, so beside a steep edge they take in its tail.", "The empty d shell of Ca is projected on for the shares, and not for the counts.", "The d shell of Ca is wide enough to take in part of the neighbours' states, so its weight at the Fermi level can be too high.", "These states are calculated without spin–orbit coupling, which would split Au 5d and Pt 5d."], "caution": "Some of these results are doubtful; see the notes after them.", "structure": {"cell": {"a": 3.945, "b": 4.398, "c": 10.749}, "sites": [["Ca", "1a", 0, 0, 0], ["Ca", "1b", 0, 0.5, 0.2944], ["Ca", "1c", 0.5, 0, 0.5062], ["Ca", "1d", 0.5, 0.5, 0.7771], ["Pt", "1a", 0, 0, 0.7246], ["Pt", "1b", 0, 0.5, 0.5668], ["Pt", "1c", 0.5, 0, 0.2232], ["Au", "1d", 0.5, 0.5, 0.0656]], "relaxed_in": "r²SCAN", "starting_structure": "a guess, made by putting other elements into a known structure and scaling its cell"}, "values": {"filled_shells": {"Pt 5d": {"electrons_per_atom": 9.5, "centre_eV": -2.57, "lower_mark_eV": -3.9, "upper_mark_eV": -1.4}, "Au 5d": {"electrons_per_atom": 9.8, "centre_eV": -4.98, "lower_mark_eV": -5.4, "upper_mark_eV": -3.5}}, "states_at_the_fermi_level_per_eV_per_atom": 0.27, "mean_states_per_eV_per_atom_in_ranges_from_the_fermi_level": {"−1.5 to 0 eV": 0.47, "−0.3 to 0 eV": 0.23, "0 to 0.3 eV": 0.31, "0 to 1.5 eV": 0.45}, "shares_at_the_fermi_level_percent": {"Ca 3d": 32, "Pt 5d": 13, "Au 5d": 1, "the rest": 54}, "states_at_the_fermi_level_per_eV_per_atom_of_its_element": {"Ca 3d": 0.17, "Pt 5d": 0.094, "Au 5d": 0.023}}, "ground_state": {"method": "r²SCAN", "program": "our DFT code", "energy_above_hull_meV_per_atom": 10, "magnetic_order": "none"}, "notes_on_the_results": {"notes": ["Within 1.5 eV of the Fermi level the density of states, per eV and atom and averaged over about 0.1 eV, is highest (1.16) at the lower end of that range. Within 1.5 eV of the Fermi level it is lowest (0.079) at −0.70 eV.", "The rest of the states lies in shells that aren't named, such as most elements' outer s, or in no orbital, as between the atoms. At the Fermi level it is so large that the named shells are a poor description. Most metals' empty p shells aren't projected on, so their neighbours' counts and shares take in part of that weight."]}, "run_times": {"this_property": ["Our DFT code, r²SCAN single point with density of states, 2 runs (8 atoms, 288 k-points, 1,530-point k-mesh for the density of states): 24 s each on 16 vCPUs (AMD EPYC).", "Of these, the runs added for the analysis of the shells (methods run: r²SCAN) used 6.4 vCPU-minutes.", "Of these, the runs added for the analysis of the Fermi level (methods run: r²SCAN) used 6.4 vCPU-minutes.", "A calculation may also rest on runs that weren't added for it."]}}